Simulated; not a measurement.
{"film": "amorphous In–Ga–Zn oxide (In:Ga:Zn = 3:1:1)", "defect": "an oxygen vacancy", "series": "Oxygen vacancies in amorphous In–Ga–Zn oxide (In:Ga:Zn = 3:1:1), from site to site", "method": "Plane-wave PAW DFT in our DFT code, at the one k-point (¼, ¼, ¼) and at the film's own fixed lattice. r²SCAN found the structures, with the middle of a smooth cutoff at 330 eV in the searches and then at 540 eV. HSE06, DD-PBE0 and HISS are single points at those structures, at 510 eV. DD-PBE0 has 1/ε∞ = 0.26 of exact exchange, by the film's calculated ε∞, and HISS is a double range-separated hybrid. An even number of electrons was relaxed without spin, and then tested for a lower magnetic state in r²SCAN, but in the hybrids only at saddles with a narrow gap. \"HSE06, relaxed\" is no single point, but has each structure converged again in HSE06. At each charge DFT relaxed starting structures about the site, and for a full shell that stayed there a learned potential proposed more. The lowest form at the site was taken, which needn't be the lowest in the cell. Where hops were searched, it then settled, step by step, into any lower minimum that it reaches with its electrons kept, either over less than 0.2 eV or, if that minimum is no hop away, by a way no higher than its lowest hop. Values are for the settled form unless they say otherwise. A vacancy lies at that O site of the perfect film which is left over when all O are matched to those by the least movement, so it can move while trapped electrons stay on some of the same metals. An ionised one often settles at another site, and its main level then includes that move. Annealing, which wasn't done, would let an ionised one find lower sites and the glass close up further about it, and so raise its levels. A hop moves an O or H by over 1.5 Å to another site, or changes what an H is bonded to. It keeps any trapped electrons at every minimum and saddle on its way, and in r²SCAN has a barrier back of at least 0.15 eV. Its barrier is r²SCAN's highest saddle over the start, with no zero-point energy or correction for images. Where it has several, those within 0.1 eV of that one were tested too, and some lower ones, as where its prefactor is large. Its rate adds the waiting time over any of them that lengthens the wait by a quarter or more in some method. An untested one may still be the slowest. A rate is along that one way, and counts no time in any minimum but the start. A hop's end may fall further. A single hop may be undone, so these aren't the activation energies of diffusion. Climbing-image nudged elastic bands (NEBs) ran towards the likeliest neighbouring minima. A saddle was sought at each hump, and any that converged was relaxed down both sides, until saddles, or NEBs with no hump, joined the two ends, or a few rounds had run. The lowest hops found are given, with each sort of end in turn. Rates are from harmonic transition-state theory with quantum modes and no thermal expansion, times Skodje and Truhlar's tunnelling factor for a parabolic barrier. A prefactor is one saddle's rate divided by exp(−barrier/kT), so it includes the zero-point energy, which the barrier leaves out. Every method's rate has r²SCAN's prefactor, in which any other mode within 15 cm⁻¹ of zero counts as 15. The modes are the whole cell's, at the lower cutoff. Structures and charges are r²SCAN's. In, Ga and Zn count as bonded to O within 2.65, 2.35 and 2.5 Å, and to H within 2.45, 2.2 and 2.25. A bond to O is broken or made if it passes that by 0.15 Å on both sides. Coordinates are in Å from the O, the vacant site, the H or the middle of two H.", "film's_making": "The film is modelled by 8 cubic, periodic and stoichiometric cells of 168 atoms, with no surface and no hydrogen of their own. A learned potential cooled each from a melt, at 10 K/ps from 1,900 to 700 K, at no pressure. r²SCAN relaxed the cells to zero pressure, though a cube keeps a shear stress of about 1 GPa, and aged them: it put a vacancy (neutral, and +2) or a proton at each O, or a hydride beside each metal atom, relaxed, undid that and relaxed again, and kept any form that was over 0.04 eV lower with no O–O or metal–metal bond. A wider search can still find lower ones. A sputtered or ALD film isn't made so, and its structure may differ.", "known_errors": "At 34 sites r²SCAN's search was repeated with twice the effort and another seed. Of their 50 lowest barriers, 37 stayed within 0.05 eV. The rest moved by a median of 24%, and three several-fold, mostly as the defect began in another form. At the full cutoff and with opposite finite differences, 12 hops' r²SCAN prefactors moved by 0.08 of a decade (root mean square; 20%), but the harmonic approximation itself wasn't tested. Converged again in cells eight times as large, in r²SCAN at the lower cutoff, 61 barriers moved by 0.10 eV (root mean square; 12% of their mean), and most where the defect rearranges the film widely. Nine more had saddles whose filled level lay over r²SCAN's conduction edge or within 0.3 eV of it, and at least four of those ionised. Even with their electrons kept at the defect, the nine fell by 25% on average (17% in HSE06 at those structures), and two by over 75%. At the same structures, 31 r²SCAN barriers differed in VASP by 0.05 eV (root mean square; 6%). Against the RPA at the same structures, 36 barriers of defects with H were on average 12% lower in r²SCAN, and 7 to 8% in HSE06 and DD-PBE0, while HISS's scattered by 12%. For 24 of bare vacancies, the root mean square difference was 5% in HSE06 and DD-PBE0, 10% in r²SCAN and 14% in HISS. ", "lab_check": "We found no measured barrier or rate that is known to be this defect's, so these values are unchecked. Models of films' anneals and transistors' drift that were built on like calculations have missed their tests against measurements.", "cell": {"atoms": "In42 Ga14 Zn14 O98", "side_Å": 13.07, "film's_density_g/cm³": 6.27}, "site": "cell 5, site 117 (In3), an O that was chosen at random, apart from its cell's others", "charges": [{"charge": "+2", "start": {"vacant_O_site_in_the_perfect_film": {"its_metals_(and_how_many_O_each_has)": "In at 2.05 Å (6 O), In at 2.06 Å (5 O), In at 2.07 Å (5 O)", "Bader_charge_e": -1.27, "electron's_potential_energy_over_the_mean_at_O_eV": 0.25}}, "search": "11 relaxations at neighbouring places, 13 NEBs and 18 saddles", "hops": [{"hop": "the vacancy moves", "saddles_on_the_way": 2, "at_the_highest": "a rearrangement on the way", "film's_change": {"furthest_move": "O by 2.51 Å", "move_over_0.5_Å": "2 O, 1 In and 2 Zn", "bonds_broken": "4 In–O and 2 Zn–O", "bonds_made": "3 In–O and 1 Zn–O"}, "saddle": {"its_unstable_mode_moves_most": "O", "moving_O's_metals": "In at 2.06 Å (4 O), In at 2.14 Å (5 O)", "atoms_within_3.5_Å_of_the_moving_O_xyz": "O 0.00 0.00 0.00; In -1.42 0.13 1.48; In 1.93 0.43 0.81; Zn -0.39 2.73 -0.25; O 1.06 2.48 0.95; O 1.23 -2.33 -1.41; O -2.56 -1.43 0.75; In 0.46 -0.76 -2.93; In 1.19 -2.84 0.74; In -2.39 -1.74 -1.26; O 3.03 -1.46 0.30; O 1.96 0.00 2.82", "imaginary_wavenumber_cm⁻¹": 97}, "end": {"metals_about_the_emptied_site": "In3Zn"}, "end_over_the_start_eV": {"r²SCAN": 0.06, "HSE06": -0.02, "DD-PBE0": -0.03, "HISS": -0.22, "HSE06, relaxed": -0.04}, "barrier_eV": {"r²SCAN": 0.48, "HSE06": 0.44, "DD-PBE0": 0.44, "HISS": 0.42, "HSE06, relaxed": 0.43}, "barrier's_range_across_methods": {"eV": 0.06, "percent_of_their_mean": 13}, "zero-point_change_eV": 0.02, "other_saddles_that_slow_it": [{"over_r²SCAN's_highest_eV": {"r²SCAN": -0.08, "HSE06": 0.0, "DD-PBE0": 0.01, "HISS": 0.11}, "imaginary_wavenumber_cm⁻¹": 112, "zero-point_change_eV": -0.01, "prefactor_THz": {"100 °C": 6.2, "250 °C": 6.2, "400 °C": 6.2}}], "rates": {"100 °C": {"prefactor_THz": 1.2, "log10_of_the_rate_per_second": {"r²SCAN": 5.6, "HSE06": 6.0, "DD-PBE0": 6.0, "HISS": 5.5, "HSE06, relaxed": 6.1}, "range_in_decades": 0.6}, "250 °C": {"prefactor_THz": 1.4, "log10_of_the_rate_per_second": {"r²SCAN": 7.5, "HSE06": 7.8, "DD-PBE0": 7.8, "HISS": 7.5, "HSE06, relaxed": 7.9}, "range_in_decades": 0.4}, "400 °C": {"prefactor_THz": 1.5, "log10_of_the_rate_per_second": {"r²SCAN": 8.6, "HSE06": 8.8, "DD-PBE0": 8.7, "HISS": 8.6, "HSE06, relaxed": 8.8}, "range_in_decades": 0.3}}, "notes": ["Its rates count the other saddle given too, while the barrier and the prefactor beside them are those of r²SCAN's highest alone. A height over it is from single points at both saddles, as the search left them, with spin tested only at a narrow gap. Relaxed HSE06 takes HSE06's."]}, {"hop": "the vacancy moves", "saddles_on_the_way": 2, "at_the_highest": "a rearrangement on the way", "film's_change": {"furthest_move": "O by 2.18 Å", "move_over_0.5_Å": "3 O, 1 Ga, 3 In and 1 Zn", "bonds_broken": "5 In–O, 1 Ga–O and 2 Zn–O", "bonds_made": "2 In–O, 1 Ga–O and 1 Zn–O"}, "saddle": {"its_unstable_mode_moves_most": "Ga", "moving_O's_metals": "In at 2.16 Å (5 O), In at 2.28 Å (5 O), In at 2.41 Å (5 O)", "atoms_within_3.5_Å_of_the_moving_O_xyz": "O 0.00 0.00 0.00; In -0.52 -1.72 1.20; In 0.83 1.63 1.36; In -0.67 0.71 -2.20; Ga 2.35 -0.68 -0.58; O 2.48 0.29 0.95; O -2.24 -0.68 -2.08; O 0.67 2.30 -2.41; O -2.70 2.10 0.23; O 2.19 -2.34 -1.26; O 2.86 0.41 -1.93", "imaginary_wavenumber_cm⁻¹": 89}, "end": {"metals_about_the_emptied_site": "In2GaZn"}, "end_over_the_start_eV": {"r²SCAN": 0.07, "HSE06": -0.04, "DD-PBE0": -0.05, "HISS": -0.17, "HSE06, relaxed": -0.05}, "barrier_eV": {"r²SCAN": 0.49, "HSE06": 0.54, "DD-PBE0": 0.55, "HISS": 0.67, "HSE06, relaxed": 0.52}, "barrier's_range_across_methods": {"eV": 0.18, "percent_of_their_mean": 33}, "zero-point_change_eV": -0.06, "rates": {"100 °C": {"prefactor_THz": 160.0, "log10_of_the_rate_per_second": {"r²SCAN": 7.6, "HSE06": 6.9, "DD-PBE0": 6.8, "HISS": 5.1, "HSE06, relaxed": 7.2}, "range_in_decades": 2.5}, "250 °C": {"prefactor_THz": 150.0, "log10_of_the_rate_per_second": {"r²SCAN": 9.5, "HSE06": 9.0, "DD-PBE0": 8.8, "HISS": 7.7, "HSE06, relaxed": 9.2}, "range_in_decades": 1.8}, "400 °C": {"prefactor_THz": 140.0, "log10_of_the_rate_per_second": {"r²SCAN": 10.5, "HSE06": 10.1, "DD-PBE0": 10.0, "HISS": 9.1, "HSE06, relaxed": 10.3}, "range_in_decades": 1.4}}}, {"hop": "the vacancy moves", "saddles_on_the_way": 1, "film's_change": {"furthest_move": "O by 2.25 Å", "move_over_0.5_Å": "2 O and 3 In", "bonds_broken": "3 In–O and 2 Zn–O", "bonds_made": "2 In–O"}, "saddle": {"its_unstable_mode_moves_most": "O", "moving_O's_metals": "In at 1.98 Å (5 O), In at 2.20 Å (6 O)", "atoms_within_3.5_Å_of_the_moving_O_xyz": "O 0.00 0.00 0.00; In 0.83 1.18 -1.35; In -0.04 -1.89 -1.13; Zn 0.76 1.56 2.09; O 0.75 -2.60 0.75; O 1.82 -0.85 -2.01; In 1.54 -1.60 2.37; O -0.56 2.83 -1.54; O -1.88 -2.69 -0.13; O -0.85 2.57 1.98; O -3.31 -0.06 1.01", "imaginary_wavenumber_cm⁻¹": 86}, "end": {"metals_about_the_emptied_site": "In2Zn"}, "end_over_the_start_eV": {"r²SCAN": -0.53, "HSE06": -0.6, "DD-PBE0": -0.61, "HISS": -0.76, "HSE06, relaxed": -0.61}, "barrier_eV": {"r²SCAN": 0.69, "HSE06": 0.67, "DD-PBE0": 0.68, "HISS": 0.72, "HSE06, relaxed": 0.67}, "barrier's_range_across_methods": {"eV": 0.05, "percent_of_their_mean": 8}, "zero-point_change_eV": 0.0, "rates": {"100 °C": {"prefactor_THz": 3.9, "log10_of_the_rate_per_second": {"r²SCAN": 3.3, "HSE06": 3.6, "DD-PBE0": 3.5, "HISS": 2.8, "HSE06, relaxed": 3.6}, "range_in_decades": 0.7}, "250 °C": {"prefactor_THz": 4.1, "log10_of_the_rate_per_second": {"r²SCAN": 6.0, "HSE06": 6.2, "DD-PBE0": 6.1, "HISS": 5.7, "HSE06, relaxed": 6.2}, "range_in_decades": 0.5}, "400 °C": {"prefactor_THz": 4.1, "log10_of_the_rate_per_second": {"r²SCAN": 7.5, "HSE06": 7.6, "DD-PBE0": 7.6, "HISS": 7.2, "HSE06, relaxed": 7.6}, "range_in_decades": 0.4}}}]}, {"charge": "0", "start": {"vacant_O_site_in_the_perfect_film": {"its_metals_(and_how_many_O_each_has)": "In at 2.05 Å (6 O), In at 2.06 Å (5 O), In at 2.07 Å (5 O)", "Bader_charge_e": -1.27, "electron's_potential_energy_over_the_mean_at_O_eV": 0.25}, "trapped_electrons": {"of_the_highest_filled_level": "In with 4 O has 13% (and gains 0.47 e), In with 4 O has 12% (and gains 0.45 e), In with 5 O has 9% (and gains 0.29 e)", "closest_of_those_metals": "In–In at 3.01 Å, against 3.54 in the perfect film"}}, "search": "12 relaxations at neighbouring places, 12 NEBs and 14 saddles", "ionising": "It can give electrons to the conduction band. In r²SCAN the lowest such way found has its top 0.52 eV over the start. That is only an upper bound, and has no rate, since the band lies well over its true edge at this k-point. That way is lower than any hop that was found at this charge, so in r²SCAN it would probably ionise first.", "hops": [{"hop": "the vacancy moves", "saddles_on_the_way": 1, "film's_change": {"furthest_move": "O by 3.15 Å", "move_over_0.5_Å": "1 O and 1 In", "bonds_broken": "3 In–O and 1 Zn–O", "bonds_made": "2 In–O"}, "saddle": {"its_unstable_mode_moves_most": "O", "moving_O's_metals": "In at 2.04 Å (5 O), In at 2.06 Å (5 O), Zn at 2.36 Å (4 O)", "atoms_within_3.5_Å_of_the_moving_O_xyz": "O 0.00 0.00 0.00; In 1.94 0.07 0.62; In -1.83 -0.25 0.89; Zn -1.01 1.97 -0.82; O -2.38 0.48 -1.05; O 1.67 -0.47 2.55; O 2.78 1.03 -1.04; In 0.73 -3.09 0.34; O 2.64 -1.89 -0.17; O 0.68 -2.60 -1.83; O -2.06 1.52 2.09; In 1.64 2.95 -0.81", "imaginary_wavenumber_cm⁻¹": 190}, "end": {"trapped_electrons": {"of_the_highest_filled_level": "In with 4 O has 19% (and gains 0.74 e), Zn with 3 O has 15% (and gains 0.33 e)", "closest_of_those_metals": "In–Zn at 2.60 Å, against 3.21 in the perfect film"}, "metals_about_the_emptied_site": "In3Zn"}, "end_over_the_start_eV": {"r²SCAN": 0.58, "HSE06": 0.53, "DD-PBE0": 0.53, "HISS": 0.47, "HSE06, relaxed": 0.53}, "barrier_eV": {"r²SCAN": 1.92, "HSE06": 2.1, "DD-PBE0": 2.16, "HISS": 2.47, "HSE06, relaxed": 2.07}, "barrier's_range_across_methods": {"eV": 0.55, "percent_of_their_mean": 26}, "zero-point_change_eV": -0.05, "rates": {"100 °C": {"prefactor_THz": 150.0, "log10_of_the_rate_per_second": {"DD-PBE0": -15.0, "HISS": -19.2, "HSE06, relaxed": -13.8}, "range_in_decades": 5.4}, "250 °C": {"prefactor_THz": 130.0, "log10_of_the_rate_per_second": {"DD-PBE0": -6.7, "HISS": -9.7, "HSE06, relaxed": -5.8}, "range_in_decades": 3.9}, "400 °C": {"prefactor_THz": 120.0, "log10_of_the_rate_per_second": {"DD-PBE0": -2.1, "HISS": -4.4, "HSE06, relaxed": -1.4}, "range_in_decades": 3.0}}, "notes": ["At the saddle, in r²SCAN and HSE06, the highest filled level lies over the conduction edge or within 0.3 eV of it, so in a larger cell the band may take its electrons."]}]}], "note_on_the_runs": "A run of rough relaxations has up to four, with the time of all and the steps of the longest.", "run_times": ["rough r²SCAN relaxations of a search, in our DFT code, 6 runs (167 atoms): 368 to 496 s each on 8 vCPUs (AMD EPYC).", "rough r²SCAN bands, with their saddles and descents, in our DFT code, 25 runs (167 atoms): 132 to 1,587 s each on 8 vCPUs (AMD EPYC).", "r²SCAN saddle search and single point, in our DFT code, 5 runs (167 atoms): 292 to 403 s each on 8 vCPUs (AMD EPYC).", "single points in HSE06, DD-PBE0, HISS, with the search for lower states, in our DFT code, 8 runs (167 atoms): 38 to 98 s each on one H200.", "HSE06 saddle search and single point, in our DFT code, 4 runs (167 atoms): 25 to 39 s each on one H200.", "r²SCAN relaxation and single point, in our DFT code, 4 runs (167 atoms): 236 to 298 s each on 8 vCPUs (AMD EPYC, Intel Xeon).", "HSE06 relaxation and single point, in our DFT code, 4 runs (167 atoms): 21 to 31 s each on one H200.", "the whole cell's rough r²SCAN force constants, by finite differences, in our DFT code, 6 runs (167 atoms): 161 to 196 s each on one H200.", "the whole cell's rough r²SCAN force constants, by finite differences, in our DFT code, 2 runs (167 atoms): 213 to 239 s each on one H100.", "single points in r²SCAN, HSE06, DD-PBE0, HISS, with the search for lower states, in our DFT code, 4 runs (167 atoms): 45 to 65 s each on one H100."]}